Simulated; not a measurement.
{"material": "I4/mcm BaTe₂(112) on R3m BaTiO₃(11-20)", "family": "junctions of semiconductors and insulators", "design": {"substrate": "BaTiO3 R3m", "film": "BaTe2", "fit": 1}, "method": "One abrupt interface between two stoichiometric slabs in vacuum, at 0 K, with the film strained to the substrate. Indices are on the axes of each space group's standard setting. Each crystal was relaxed beforehand in r²SCAN+rVV10 in VASP. The learned potential PET-MAD ranked its faces and endings, and with D3 chose the arrangement, and but for magnetic metals and some other magnets set the film's thinning and inner displacements and each slab's far face, which DFT holds as they are. r²SCAN+rVV10 in our DFT code (PAW, 480 eV, dipole correction) relaxed up to 6 Å on each side of the interface, and the same atoms of each slab alone, for up to three pairs of endings. The values are those of the pair with the highest work of separation less the cost of its two cuts, which is the potential's less what the bare slabs gain in DFT. Band edges are those of the unstrained bulk crystals in HSE06, plus any spin–orbit shift from r²SCAN in VASP, lined up by the atoms' potentials in each slab's middle, and followed to the interface along any field there.", "check_against_measurements": {"summary": "The valence offsets were compared with published measurements on 103 pairs, whatever face was measured, and the conduction offsets on 40, many of them derived from measured gaps. They were 0.91 and 0.93 eV off (root mean square). Half of the valence offsets were within 0.38 eV, but 19 missed by over 1 eV, and the worst by 3.9 eV. Sorted afterwards, those with a face that is said to be made neutral by a partly filled plane, or with a warning of a field, did no better than predicting no change, and those with a gap of over 6 eV were about 1.2 eV off. The work and the dipole are unchecked. About a fifth of the library was added after this comparison: most of its magnets, ordered alloys and semimetals, every crystal of over 24 atoms, and those with Pr, Nd or a noble gas.", "properties": {"valence offset": {"bar": "missed, with a mean error in a change of 0.92 eV, against a bar of 0.35 and 1.76 for predicting no change", "least_change_taken_as_resolved": "0.95 eV"}, "conduction offset": {"bar": "missed, with a mean error in a change of 0.70 eV, against a bar of 0.35 and 1.42 for predicting no change", "least_change_taken_as_resolved": "0.95 eV"}}}, "warnings": ["Nothing tests how far the two crystals would react in time, or whether this interface could be grown. Other faces, endings or oxygen contents can give very different values."], "caution": "Some of these results are doubtful; see the notes after them.", "substrate": {"formula": "BaTiO3", "space_group": "R3m", "lattice_lengths_A": [5.654, 5.654, 6.944], "face": "(11-20)", "cells_in_the_ending": 1, "outer_planes_before_relaxing": "O, BaTiO at 1.4 Å, O₂ at 2.8 Å (the cut goes through a plane of O₂, and leaves it partly filled, with O)", "on_the_relaxed_bare_face": "each element's outermost atom lies at a depth of 0.0 Å for O, 1.0 Å for Ba and 1.2 Å for Ti", "hse06_gap_eV": 3.67, "r2scan_rvv10_gap_without_spin_orbit_coupling_eV": 2.6, "spin_orbit_coupling_included": true, "bare_ionisation_energy_eV": 7.01, "bare_electron_affinity_eV": 3.34}, "film": {"formula": "BaTe2", "space_group": "I4/mcm", "lattice_lengths_A": [7.206, 7.206, 8.941], "face": "(112)", "cells_in_the_ending": 1, "outer_planes_before_relaxing": "Te, Ba₂Te₂ at 0.9 Å, Te at 1.8 Å", "on_the_relaxed_bare_face": "each element's outermost atom lies at a depth of 0.0 Å for Te and 1.0 Å for Ba", "note": "The lattice lengths are the unstrained crystal's, and the bare levels the strained film's.", "hse06_gap_eV": 1.08, "r2scan_rvv10_gap_without_spin_orbit_coupling_eV": 0.75, "spin_orbit_coupling_included": true, "bare_ionisation_energy_eV": 4.02, "bare_electron_affinity_eV": 2.94}, "fit": "1 cell of BaTe₂(112) on 3 of BaTiO₃(11-20), with [11-1] along [2-201], in 68.0 Å² and 147 atoms; the film is strained by +2.2% and −3.7% in the plane and +0.5% along its normal", "values": {"valence_offset_eV": 3.03, "conduction_offset_eV": 0.44, "work_of_separation_J_per_m2": 0.97, "shortest_distance_across_A": 2.49, "interface_dipole_eV": 0.03, "alignment": "staggered (type II), with the lower conduction edge in BaTiO₃ and the higher valence edge in BaTe₂"}, "standard_errors": {}, "definitions": {"valence_offset_eV": "The film's valence edge less the substrate's.", "conduction_offset_eV": "The film's conduction edge less the substrate's.", "work_of_separation_J_per_m2": "The energy to part the interface into two relaxed slabs, with the film still strained.", "shortest_distance_across_A": "The shortest distance between an atom of the substrate and one of the film.", "interface_dipole_eV": "How far joining raises the film's levels against the substrate's, from where a common vacuum level puts them."}, "search": ["the learned potential PET-MAD, with D3's dispersion, relaxed 32 placings, and has a work of separation of 0.99 J/m² for this one", "BaTiO₃ ends, before relaxing and in one cell of its face, in O, BaTiO at 1.4 Å, O₂ at 2.8 Å (the cut goes through a plane of O₂, and leaves it partly filled, with O)", "BaTe₂ ends, before relaxing and in one cell of its face, in Te, Ba₂Te₂ at 0.9 Å, Te at 1.8 Å"], "other_endings": [], "bonding": "shortest distance across 2.49 Å (Ba–O, the film's atom first); contacts within 1.17 times their covalent radii and 0.7 Å of both atoms' shortest: Ba–O 2.9 per nm² at 2.49–2.50 Å, Te–Ti 1.5 per nm² at 3.26 Å, Te–Ba 7.4 per nm² at 3.55–3.89 Å", "structure": {"cell_A": [[-3.986, 5.664, 0.0], [-8.018, -5.664, 0.0], [0.0, 0.0, 56.0]], "symbols": "O Ba Ti O O O Ba Ti O O O Ba Ti O O O Ba Ti O O O Ba Ti O O O Ba Ti O O O Ba Ti O O O Ba Ti O O O Ba Ti O O O Ba Ti O O O Ba Ti O O O Ba Ti O O O Ba Ti O O O Ba Ti O O O Ba Ti O O O Ba Ti O O O Ba Ti O O O Ba Ti O O O Ba Ti O O O Ba Ti O O O Ba Ti O O Te Ba Ba Te Te Te Te Ba Ba Te Te Te Te Ba Ba Te Te Te Te Ba Ba Te Te Te Te Ba Ba Te Te Te Te Ba Ba Te Te Te Te Ba Ba Te Te Te", "substrate_atoms": 105, "positions_from_the_learned_potential_A": [[-2.04, -1.43, 6.53], [-4.01, 5.64, 7.57], [-6.0, 3.03, 7.79], [-4.04, 2.67, 7.71], [-6.03, 4.16, 9.2], [-6.05, 1.24, 9.05], [-4.0, 2.82, 10.56], [-5.95, 0.08, 10.51], [-0.08, -0.05, 10.51], [-6.04, 1.34, 11.93], [-6.03, 4.17, 11.96], [-3.99, 5.66, 13.36], [-5.96, 2.89, 13.36], [-4.06, 2.77, 13.36], [-6.03, 4.17, 14.76], [-6.04, 1.34, 14.79], [-4.0, 2.83, 16.19], [-5.96, 0.05, 16.19], [-4.05, 5.6, 16.19], [-6.04, 1.34, 17.58], [-6.03, 4.17, 17.62], [-3.99, 5.66, 19.01], [-5.96, 2.89, 19.01], [-4.06, 2.77, 19.01], [-6.04, 4.14, 20.44], [-6.03, 1.33, 20.46], [-3.99, 2.81, 21.79], [-5.93, -0.03, 21.79], [-4.08, 5.59, 21.87], [-6.03, 1.34, 23.24], [-2.05, -1.41, 23.44], [-11.96, -0.04, 24.67], [-5.88, 2.63, 24.54], [-4.01, 2.75, 24.61], [-6.04, 1.65, 26.02], [-10.04, -1.43, 6.53], [-8.02, -0.02, 7.57], [-10.02, -2.63, 7.79], [-8.06, -3.0, 7.71], [-10.05, -1.51, 9.2], [-2.04, 1.24, 9.05], [-8.01, -2.84, 10.56], [-1.94, 0.08, 10.51], [-8.08, -0.05, 10.51], [-2.04, 1.34, 11.93], [-10.05, -1.49, 11.96], [-8.01, -0.0, 13.36], [-9.97, -2.78, 13.36], [-8.08, -2.89, 13.36], [-10.05, -1.49, 14.76], [-2.04, 1.34, 14.79], [-8.01, -2.84, 16.19], [-1.96, 0.05, 16.19], [-8.07, -0.06, 16.19], [-2.04, 1.34, 17.58], [-10.05, -1.49, 17.62], [-8.01, -0.0, 19.01], [-9.97, -2.78, 19.01], [-8.08, -2.89, 19.01], [-10.05, -1.5, 20.38], [-2.05, 1.33, 20.51], [-8.0, -2.85, 21.8], [-1.96, 0.04, 21.92], [-8.08, -0.03, 21.83], [-2.07, 1.29, 23.35], [-10.02, -1.48, 23.17], [-8.03, 0.06, 24.7], [-9.93, -2.69, 24.5], [-8.08, -2.99, 24.58], [-10.03, -1.59, 25.92], [-6.04, -1.43, 6.53], [-4.02, -0.02, 7.57], [-6.01, -2.63, 7.79], [-8.04, 2.67, 7.71], [-6.05, -1.51, 9.2], [-10.05, 1.24, 9.05], [-8.0, 2.82, 10.56], [-9.95, 0.08, 10.51], [-4.08, -0.05, 10.51], [-10.04, 1.34, 11.93], [-6.05, -1.49, 11.96], [-4.0, -0.0, 13.36], [-5.97, -2.78, 13.36], [-8.06, 2.77, 13.36], [-6.05, -1.49, 14.76], [-10.04, 1.34, 14.79], [-8.0, 2.83, 16.19], [-9.97, 0.05, 16.19], [-4.07, -0.06, 16.19], [-10.04, 1.34, 17.58], [-6.05, -1.49, 17.62], [-4.0, -0.0, 19.01], [-5.97, -2.78, 19.01], [-8.06, 2.77, 19.01], [-6.04, -1.47, 20.41], [-10.05, 1.37, 20.44], [-7.99, 2.83, 21.87], [-9.94, 0.09, 21.83], [-4.09, -0.07, 21.87], [-10.06, 1.27, 23.25], [-6.11, -1.45, 23.2], [-3.99, -0.08, 24.97], [-6.03, -2.6, 24.71], [-4.17, -2.83, 24.63], [-6.18, -1.33, 25.89], [-8.7, -0.69, 49.47], [-8.05, 2.55, 48.37], [-3.96, 5.43, 48.39], [-5.19, 0.39, 48.55], [-2.89, 1.98, 48.52], [-7.51, -2.42, 47.65], [-2.45, -1.05, 46.07], [-1.85, 2.33, 45.12], [-5.83, -0.49, 45.13], [-10.98, 0.13, 45.11], [-8.7, 1.72, 45.09], [-5.25, 2.91, 44.2], [-8.18, -1.41, 42.67], [-7.59, 1.97, 41.73], [-3.57, 4.83, 41.75], [-4.71, -0.25, 41.75], [-2.47, 1.39, 41.73], [-7.01, -3.12, 40.82], [-5.91, 3.89, 39.29], [-1.33, 1.6, 38.35], [-5.32, -1.2, 38.37], [-10.45, -0.62, 38.37], [-8.21, 1.02, 38.35], [-4.73, 2.17, 37.44], [-7.66, -2.14, 35.92], [-7.07, 1.23, 34.98], [-3.05, 4.09, 35.0], [-4.19, -0.99, 35.0], [-1.95, 0.65, 34.98], [-6.49, -3.86, 34.07], [-5.39, 3.15, 32.54], [-0.86, 0.9, 31.53], [-4.8, -1.93, 31.65], [-10.02, -1.29, 31.66], [-7.71, 0.25, 31.63], [-4.28, 1.38, 30.68], [-7.19, -2.65, 29.21], [-6.63, 0.65, 28.21], [-2.63, 3.5, 28.25], [-3.74, -1.46, 28.36], [-1.44, 0.04, 27.92], [-10.1, 1.24, 27.4]], "relaxed_positions_A": [[-2.04, -1.43, 6.53], [-4.01, 5.64, 7.57], [-6.0, 3.03, 7.79], [-4.04, 2.67, 7.71], [-6.03, 4.16, 9.2], [-6.05, 1.24, 9.05], [-4.0, 2.82, 10.56], [-5.95, 0.08, 10.51], [-0.08, -0.05, 10.51], [-6.04, 1.34, 11.93], [-6.03, 4.17, 11.96], [-3.99, 5.66, 13.36], [-5.96, 2.89, 13.36], [-4.06, 2.77, 13.36], [-6.03, 4.17, 14.76], [-6.04, 1.34, 14.79], [-4.0, 2.83, 16.19], [-5.96, 0.05, 16.19], [-4.05, 5.6, 16.19], [-6.04, 1.34, 17.58], [-6.03, 4.17, 17.62], [-3.99, 5.66, 19.01], [-5.96, 2.89, 19.01], [-4.06, 2.77, 19.01], [-6.04, 4.14, 20.43], [-6.03, 1.33, 20.44], [-3.99, 2.81, 21.8], [-5.94, -0.03, 21.79], [-4.07, 5.6, 21.86], [-6.03, 1.34, 23.23], [-2.05, -1.4, 23.4], [-11.96, -0.04, 24.65], [-5.92, 2.63, 24.54], [-4.02, 2.76, 24.6], [-6.03, 1.61, 25.99], [-10.04, -1.43, 6.53], [-8.02, -0.02, 7.57], [-10.02, -2.63, 7.79], [-8.06, -3.0, 7.71], [-10.05, -1.51, 9.2], [-2.04, 1.24, 9.05], [-8.01, -2.84, 10.56], [-1.94, 0.08, 10.51], [-8.08, -0.05, 10.51], [-2.04, 1.34, 11.93], [-10.05, -1.49, 11.96], [-8.01, -0.0, 13.36], [-9.97, -2.78, 13.36], [-8.08, -2.89, 13.36], [-10.05, -1.49, 14.76], [-2.04, 1.34, 14.79], [-8.01, -2.84, 16.19], [-1.96, 0.05, 16.19], [-8.07, -0.06, 16.19], [-2.04, 1.34, 17.58], [-10.05, -1.49, 17.62], [-8.01, -0.0, 19.01], [-9.97, -2.78, 19.01], [-8.08, -2.89, 19.01], [-10.05, -1.49, 20.38], [-2.05, 1.33, 20.5], [-8.0, -2.86, 21.81], [-1.96, 0.03, 21.92], [-8.07, -0.03, 21.82], [-2.07, 1.29, 23.33], [-10.02, -1.48, 23.16], [-8.03, 0.04, 24.72], [-9.94, -2.69, 24.51], [-8.08, -2.98, 24.56], [-10.04, -1.59, 25.91], [-6.04, -1.43, 6.53], [-4.02, -0.02, 7.57], [-6.01, -2.63, 7.79], [-8.04, 2.67, 7.71], [-6.05, -1.51, 9.2], [-10.05, 1.24, 9.05], [-8.0, 2.82, 10.56], [-9.95, 0.08, 10.51], [-4.08, -0.05, 10.51], [-10.04, 1.34, 11.93], [-6.05, -1.49, 11.96], [-4.0, -0.0, 13.36], [-5.97, -2.78, 13.36], [-8.06, 2.77, 13.36], [-6.05, -1.49, 14.76], [-10.04, 1.34, 14.79], [-8.0, 2.83, 16.19], [-9.97, 0.05, 16.19], [-4.07, -0.06, 16.19], [-10.04, 1.34, 17.58], [-6.05, -1.49, 17.62], [-4.0, -0.0, 19.01], [-5.97, -2.78, 19.01], [-8.06, 2.77, 19.01], [-6.04, -1.47, 20.4], [-10.05, 1.37, 20.44], [-7.99, 2.83, 21.86], [-9.94, 0.09, 21.83], [-4.09, -0.07, 21.85], [-10.04, 1.27, 23.25], [-6.1, -1.45, 23.18], [-4.0, -0.06, 24.95], [-6.02, -2.61, 24.69], [-4.13, -2.83, 24.61], [-6.17, -1.34, 25.87], [-8.74, -0.6, 49.47], [-8.09, 2.64, 48.37], [-4.01, 5.52, 48.39], [-5.23, 0.48, 48.55], [-2.94, 2.07, 48.52], [-7.55, -2.33, 47.65], [-2.49, -0.96, 46.07], [-1.89, 2.42, 45.12], [-5.87, -0.4, 45.13], [-11.02, 0.22, 45.11], [-8.75, 1.81, 45.09], [-5.3, 3.0, 44.2], [-8.23, -1.32, 42.67], [-7.63, 2.06, 41.73], [-3.61, 4.92, 41.75], [-4.75, -0.16, 41.75], [-2.51, 1.48, 41.73], [-7.05, -3.03, 40.82], [-5.95, 3.98, 39.29], [-1.37, 1.69, 38.35], [-5.37, -1.11, 38.37], [-10.5, -0.53, 38.37], [-8.25, 1.11, 38.35], [-4.78, 2.27, 37.44], [-7.71, -2.05, 35.92], [-7.12, 1.32, 34.98], [-3.09, 4.18, 35.0], [-4.23, -0.9, 35.0], [-1.99, 0.74, 34.98], [-6.53, -3.77, 34.07], [-5.43, 3.24, 32.54], [-0.87, 0.99, 31.55], [-4.85, -1.86, 31.67], [-10.06, -1.23, 31.65], [-7.74, 0.33, 31.63], [-4.28, 1.46, 30.71], [-7.21, -2.59, 29.19], [-6.61, 0.74, 28.25], [-2.64, 3.54, 28.27], [-3.76, -1.41, 28.35], [-1.44, 0.09, 27.88], [-10.09, 1.26, 27.41]], "largest_force_eV_per_A": 0.06}, "notes_on_the_results": {"warnings": ["BaTiO₃'s bare levels, and so the dipole, are those of its partly filled plane, and may be far from a real surface's. So may the line-up, where the crystals hardly bond.", "The joined cell has rearranged, moving an atom of O in BaTiO₃ by 2.6 Å, and another search could end elsewhere."]}, "run_times": ["structure search with the learned potential PET-MAD and D3 (147 atoms): 364 s on 16 vCPUs (AMD EPYC).", "r²SCAN+rVV10 potentials and edges of a bulk crystal in our DFT code, 2 runs (5 to 6 atoms): 8 to 13 s each on 16 vCPUs (Intel Xeon).", "HSE06 band edges of a bulk crystal in our DFT code, 2 runs (5 to 6 atoms): 6 to 25 s each on 16 vCPUs (AMD EPYC).", "r²SCAN+rVV10 relaxation of a slab in our DFT code, 3 runs (42 to 147 atoms): 34 to 352 s each on 16 vCPUs (AMD EPYC).", "r²SCAN+rVV10 single point of a slab in our DFT code, 3 runs (42 to 147 atoms): 46 to 278 s each on 16 vCPUs (AMD EPYC, Intel Xeon)."]}